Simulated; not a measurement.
{"formula": "Sr6Sb2O11", "space_group": "P1", "property": "orbital make-up of the electronic states", "method": {"name": "r²SCAN, with Löwdin's projections of the states", "program": "our DFT code", "known_error": "In our tests on 61 crystals, our DFT code and VASP agreed within 0.05 eV on a centre and 1 point on a share nine times in ten, but another choice of orbitals often changes a share by 10 to 60% of itself, and typically moves a centre by 0.1 eV, or by 0.3 for an early metal's d and 0.7 for a metal's p."}, "notes": ["Our DFT code projects the states on free atoms' orbitals, made orthogonal by Löwdin's method, and our own script averages over energy, so counts and shares are approximate.", "A shell's centre is the mean energy of the middle 80% of its filled states, over all its element's atoms, and its marks are the means around their 10% and 90% points. Its count includes its share of the bonds, so a formally empty shell has one too.", "What a shell has below the lowest energy that is counted, as in the 2s bands of N, O and F, is left out, so its count can be short.", "Energies are from the valence-band top, and states are counted down to −12 eV, or −17 for Sb 5s. A shell may have gaps between its marks, so its centre is a mean and needn't be a level. Weight in a distant band can pull a mark far out, and the centre too.", "The shares of the highest filled and the lowest empty state are means over any states that are degenerate with them. Those within 0.3 eV can differ, since a flatter band nearby can outweigh that state.", "The empty d shell of Sr is projected on for the shares, and not for the counts.", "The d shell of Sr is wide enough to take in part of the neighbours' states, so its weight in the filled states can be too high.", "These states are calculated without spin–orbit coupling, which would split Sb 5p.", "The remaining notes are on the crystal's structure and ground state.", "The gap in r²SCAN is typically 20 to 30% too narrow, by our tests."], "caution": "Some of these results are doubtful; see the notes after them.", "values": {"filled_shells": {"Sb 5s": {"electrons_per_atom": 0.7, "centre_eV": -7.06, "lower_mark_eV": -8.8, "upper_mark_eV": -6.8}, "Sb 5p": {"electrons_per_atom": 1.1, "centre_eV": -3.81, "lower_mark_eV": -4.2, "upper_mark_eV": -3.4}, "O 2p": {"electrons_per_atom": 5.2, "centre_eV": -1.65, "lower_mark_eV": -4.0, "upper_mark_eV": -0.5}}, "shares_within_0.3_eV_of_the_valence_band_top_percent": {"O 2p": 95, "Sr 4d": 4, "the rest": 2}, "shares_within_0.3_eV_of_the_conduction_band_bottom_percent": {"O 2p": 21, "Sb 5s": 15, "Sr 4d": 6, "the rest": 58}, "shares_of_the_highest_filled_state_percent": {"O 2p": 96, "Sr 4d": 3, "the rest": 1}, "shares_of_the_lowest_empty_state_percent": {"O 2p": 17, "Sb 5s": 13, "Sr 4d": 5, "the rest": 64}}, "structure": {"cell": {"a": 5.948, "b": 5.956, "c": 19.38, "alpha": 90.85, "beta": 97.53, "gamma": 119.75}, "sites": [["Sr", "1a", 0, 0, 0], ["Sr", "1a", 0.0392, 0.9558, 0.1911], ["Sr", "1a", 0.1369, 0.519, 0.6911], ["Sr", "1a", 0.1825, 0.049, 0.374], ["Sr", "1a", 0.2415, 0.5969, 0.8732], ["Sr", "1a", 0.4626, 0.6796, 0.2881], ["Sr", "1a", 0.5185, 0.2337, 0.7873], ["Sr", "1a", 0.5602, 0.7243, 0.4702], ["Sr", "1a", 0.6227, 0.3133, 0.97], ["Sr", "1a", 0.7038, 0.2698, 0.1612], ["Sr", "1a", 0.7927, 0.8704, 0.6611], ["Sr", "1a", 0.905, 0.4214, 0.4997], ["Sb", "1a", 0.2708, 0.6344, 0.0805], ["Sb", "1a", 0.3496, 0.0704, 0.5805], ["Sb", "1a", 0.8173, 0.3566, 0.3305], ["Sb", "1a", 0.881, 0.9134, 0.8306], ["O", "1a", -0.0014, 0.629, 0.2664], ["O", "1a", 0.0463, 0.7874, 0.7669], ["O", "1a", 0.0827, 0.2792, 0.1107], ["O", "1a", 0.1583, 0.4793, 0.3929], ["O", "1a", 0.2342, 0.1501, 0.8846], ["O", "1a", 0.2932, 0.2042, 0.6628], ["O", "1a", 0.3262, 0.4988, 0.9984], ["O", "1a", 0.3493, 0.7383, 0.581], ["O", "1a", 0.405, 0.2559, 0.4988], ["O", "1a", 0.4121, 0.9901, 0.0505], ["O", "1a", 0.4697, 0.236, 0.2685], ["O", "1a", 0.5325, 0.676, 0.7736], ["O", "1a", 0.5325, 0.769, 0.1625], ["O", "1a", 0.6381, 0.0723, 0.3927], ["O", "1a", 0.709, 0.0308, 0.8947], ["O", "1a", 0.7338, 0.239, 0.61], ["O", "1a", 0.7629, 0.6032, 0.3874], ["O", "1a", 0.8433, 0.6369, 0.8935], ["O", "1a", 0.8846, 0.1182, 0.2757], ["O", "1a", 0.9206, 0.1954, 0.77], ["O", "1a", 0.9388, 0.6348, 0.0804], ["O", "1a", 0.9659, 0.8546, 0.5501]], "relaxed_in": "r²SCAN", "starting_structure": "a guess, made by putting other elements into another crystal's structure, and relaxing or resizing it with learned potentials"}, "ground_state": {"method": "r²SCAN", "program": "our DFT code", "energy_above_hull_meV_per_atom": 0, "magnetic_order": "none"}, "notes_on_the_results": {"notes": ["The rest of the states lies in shells that aren't named, such as most elements' outer s, or in no orbital, as between the atoms. At the conduction-band bottom it is so large that the named shells are a poor description. Most metals' empty p shells aren't projected on, so their neighbours' counts and shares take in part of that weight."]}, "run_times": {"this_property": ["Our DFT code, r²SCAN single point with density of states, 2 runs (38 atoms, 75 k-points, 363-point k-mesh for the density of states): 7.0 to 8.7 min each on 16 vCPUs (AMD EPYC).", "Of these, the runs added for the analysis of the shells (methods run: r²SCAN) used 2.3 vCPU-hours.", "Of these, the runs added for the analysis of the band edges (methods run: r²SCAN) used 1.9 vCPU-hours.", "A calculation may also rest on runs that weren't added for it."]}}